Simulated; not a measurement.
{"formula": "Fr3(SO4)2", "space_group": "C2/m", "property": "magnetic ground state among collinear orders", "method": {"name": "r²SCAN", "program": "dft", "known_error": "On insulators without a U in our tests, it told rightly whether a magnet has a net moment or is an antiferromagnet in 124 of 135, missed measured ordered moments by 0.4 μB on average, and gave an order to 9 of 22 that really have none."}, "notes": ["The moments are spins alone, and a site's is that within a sphere whose radius is about 0.4 of its atom's shortest bond.", "A label such as O1 counts that element's sites, in the structure's order.", "The values with spin–orbit coupling rest on a further run, with no atom moved and the spins started along c. All the others leave it out.", "Nearly all the compounds of Fr from which the hull is built are copies of like elements' compounds, so a missing competing phase is likelier than usual.", "By the formula's charges, its anions' p bands have holes, which r²SCAN tends to spread too far. A real crystal would probably trap those, on single anions or between two, and so have a wider gap."], "caution": "Some of these results are doubtful; see the notes after them.", "structure": {"cell": {"a": 11.304, "b": 6.179, "c": 8.709, "beta": 116.24}, "sites": [["Fr", "2a", 0, 0, 0], ["Fr", "4i", 0.2004, 0, 0.6323], ["S", "4i", 0.4344, 0, 0.2301], ["O", "4i", 0.3123, 0, 0.2542], ["O", "4i", 0.388, 0, 0.04], ["O", "8j", -0.0126, 0.3035, 0.6955]], "relaxed_in": "r²SCAN", "starting_structure": "a guess, made by putting other elements into another crystal's structure, with its cell estimated from like compounds, by learned potentials and a fit to DFT's volumes"}, "values": {"magnetic_order": "ferromagnetic", "kind_of_order_is_decided_in_this_method": false, "net_moment_μB_per_formula_unit": 1.0, "magnetisation_T": 0.043, "site_moments_μB": {"O1": 0.14, "O2": 0.21}, "with_spin_orbit": {"sizes_of_spin_moments_μB": {"O": {"from": 0.02, "to": 0.2}}, "net_spin_moment_μB_per_formula_unit": 1.0}, "without_it_on_the_same_k_points": {"sizes_of_spin_moments_μB": {"O": {"from": 0.02, "to": 0.21}}, "net_spin_moment_μB_per_formula_unit": 1.0}, "list_of_orders": [{"order": "parallel spins", "energy_meV_per_magnetic_atom": 0}, {"order": "spins opposed in none of the O2–O2 pairs at 2.91 Å, all at 4.22 Å and none at 7.26 Å", "energy_meV_per_magnetic_atom": 0.0}, {"order": "spins opposed in none of the O2–O2 pairs at 2.91 Å, half at 4.22 Å and none at 7.26 Å", "energy_meV_per_magnetic_atom": 0.1}, {"order": "spins opposed in none of the O2–O2 pairs at 2.91 Å, none at 4.22 Å and all at 7.26 Å", "energy_meV_per_magnetic_atom": 0.1}, {"order": "spins opposed in all of the O2–O2 pairs at 2.91 Å, half at 4.22 Å and none at 7.26 Å", "energy_meV_per_magnetic_atom": 31}]}, "ground_state": {"method": "r²SCAN", "program": "dft", "energy_above_hull_meV_per_atom": 51}, "notes_on_the_results": {"notes": ["By their coarse meshes of k-points, the list's energies can be several meV off.", "The crystal's relaxation moved far from the starting structure.", "The magnetic order is undecided, since the lowest states are too close to rank with confidence. One of them has opposed spins and no net moment, and the values are for another.", "This is the lowest state found from 14 collinear starts. The list's distances and energies, per magnetic atom, are from rougher runs with fewer k-points, on the structure relaxed from parallel spins. With the full k-points, and relaxed only where that promised a gain, the best other state lies within 0.1 meV per magnetic atom of it. In the rougher runs, an opposed order at +0.1 meV per magnetic atom has a gap in r²SCAN that is 0.06 eV wider than parallel spins'. The list leaves out further states, from +0.1 up. The atoms that count as magnetic here are half of the O."]}}